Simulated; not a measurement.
{"series": "Ordered monolayers: R–OH → RO* + ½ H₂; bare Ru(0001); 3.97 molecules per nm²", "what_changes": "the tail", "about": "These values are gathered from the members' own records, and the series may have further members that aren't given here. A pair of members is compared in the methods that have both. The methods disagree on it if two put it in opposite orders, each by more than any stated margin, and it's otherwise too close to tell if one is within that margin. Signs are counted likewise. A percentage is null where the mean size is within the margin. Agreement between methods doesn't show that they're right.", "quantities": [{"quantity": "the energy of the equation, per molecule, in eV", "methods_and_checks": ["Plane-wave PAW DFT in VASP 6.6.1, at 0 K with no vibrations. rev-vdW-DF2 relaxed the structures, and r²SCAN+rVV10, optB88-vdW and BEEF-vdW are single points on those. These calculations missed our marks against measured monolayers, as their changes of work function are off by 69 to 87%, mostly too negative, and their energies are unchecked. A second, harder search of 55 random layers found a packing over 0.1 eV lower for 3 of them, by up to 0.3 eV (16%). It moved their changes of work function, which depend strongly on the packing, by about 0.14 eV (12%) on average, and by up to 1.6 eV."], "members": [{"member": "R = butyl", "rev-vdW-DF2": -1.05, "r²SCAN+rVV10": -1.13, "optB88-vdW": -1.19, "BEEF-vdW": -0.73}, {"member": "R = phenyl", "note": "A ring has leant over, and binds the metal through its own carbons, so its values are unlike an upright layer's, which in BEEF-vdW is often the lower.", "rev-vdW-DF2": -1.73, "r²SCAN+rVV10": -1.95, "optB88-vdW": -1.71, "BEEF-vdW": -0.95}, {"member": "R = octyl", "rev-vdW-DF2": -1.3, "r²SCAN+rVV10": -1.39, "optB88-vdW": -1.58, "BEEF-vdW": -0.92}, {"member": "R = dodecyl", "rev-vdW-DF2": -1.73, "r²SCAN+rVV10": -1.83, "optB88-vdW": -2.15, "BEEF-vdW": -1.27}, {"member": "R = octadecyl", "rev-vdW-DF2": -2.28, "r²SCAN+rVV10": -2.36, "optB88-vdW": -2.91, "BEEF-vdW": -1.71}], "agreement": {"margin": 0.1, "all methods": {"on_each_member's_sign": {"agree": 5, "disagree": 0}, "on_each_pair's_order": {"agree": 8, "disagree": 1, "too_close_to_tell": 1}}, "r²SCAN+rVV10 against rev-vdW-DF2": {"on_each_member's_sign": {"agree": 5, "disagree": 0}, "on_each_pair's_order": {"agree": 9, "disagree": 0, "too_close_to_tell": 1}, "mean_difference": -0.114, "mean_absolute_difference_as_percent_of_the_mean_size": 7.0, "mean_absolute_difference_in_changes_between_members_as_percent_of_their_mean_size": 10.4}, "optB88-vdW against rev-vdW-DF2": {"on_each_member's_sign": {"agree": 5, "disagree": 0}, "on_each_pair's_order": {"agree": 9, "disagree": 0, "too_close_to_tell": 1}, "mean_difference": -0.29, "mean_absolute_difference_as_percent_of_the_mean_size": 18.4, "mean_absolute_difference_in_changes_between_members_as_percent_of_their_mean_size": 54.7}, "BEEF-vdW against rev-vdW-DF2": {"on_each_member's_sign": {"agree": 5, "disagree": 0}, "on_each_pair's_order": {"agree": 8, "disagree": 0, "too_close_to_tell": 2}, "mean_difference": 0.502, "mean_absolute_difference_as_percent_of_the_mean_size": 31.0, "mean_absolute_difference_in_changes_between_members_as_percent_of_their_mean_size": 38.4}}}, {"quantity": "the change of work function, in eV", "methods_and_checks": ["Plane-wave PAW DFT in VASP 6.6.1, at 0 K with no vibrations. rev-vdW-DF2 relaxed the structures, and r²SCAN+rVV10, optB88-vdW and BEEF-vdW are single points on those. These calculations missed our marks against measured monolayers, as their changes of work function are off by 69 to 87%, mostly too negative, and their energies are unchecked. A second, harder search of 55 random layers found a packing over 0.1 eV lower for 3 of them, by up to 0.3 eV (16%). It moved their changes of work function, which depend strongly on the packing, by about 0.14 eV (12%) on average, and by up to 1.6 eV."], "members": [{"member": "R = butyl", "rev-vdW-DF2": -1.96, "r²SCAN+rVV10": -1.92, "optB88-vdW": -1.92, "BEEF-vdW": -1.78}, {"member": "R = phenyl", "note": "A ring has leant over, and binds the metal through its own carbons, so its values are unlike an upright layer's, which in BEEF-vdW is often the lower.", "rev-vdW-DF2": -1.42, "r²SCAN+rVV10": -1.38, "optB88-vdW": -1.37, "BEEF-vdW": -1.2}, {"member": "R = octyl", "rev-vdW-DF2": -1.92, "r²SCAN+rVV10": -1.89, "optB88-vdW": -1.89, "BEEF-vdW": -1.76}, {"member": "R = dodecyl", "rev-vdW-DF2": -2.04, "r²SCAN+rVV10": -2.02, "optB88-vdW": -2.0, "BEEF-vdW": -1.88}, {"member": "R = octadecyl", "rev-vdW-DF2": -1.95, "r²SCAN+rVV10": -1.91, "optB88-vdW": -1.91, "BEEF-vdW": -1.78}], "agreement": {"margin": 0.3, "all methods": {"on_each_member's_sign": {"agree": 5, "disagree": 0}, "on_each_pair's_order": {"agree": 4, "disagree": 0, "too_close_to_tell": 6}}, "r²SCAN+rVV10 against rev-vdW-DF2": {"on_each_member's_sign": {"agree": 5, "disagree": 0}, "on_each_pair's_order": {"agree": 4, "disagree": 0, "too_close_to_tell": 6}, "mean_difference": 0.034, "mean_absolute_difference_as_percent_of_the_mean_size": 1.8, "mean_absolute_difference_in_changes_between_members_as_percent_of_their_mean_size": null}, "optB88-vdW against rev-vdW-DF2": {"on_each_member's_sign": {"agree": 5, "disagree": 0}, "on_each_pair's_order": {"agree": 4, "disagree": 0, "too_close_to_tell": 6}, "mean_difference": 0.04, "mean_absolute_difference_as_percent_of_the_mean_size": 2.2, "mean_absolute_difference_in_changes_between_members_as_percent_of_their_mean_size": null}, "BEEF-vdW against rev-vdW-DF2": {"on_each_member's_sign": {"agree": 5, "disagree": 0}, "on_each_pair's_order": {"agree": 4, "disagree": 0, "too_close_to_tell": 6}, "mean_difference": 0.178, "mean_absolute_difference_as_percent_of_the_mean_size": 9.6, "mean_absolute_difference_in_changes_between_members_as_percent_of_their_mean_size": null}}}]}